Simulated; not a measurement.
{"reaction": "SiH(CH3)2(OH) + H2O → SiH(CH3)(OH)2 + CH4", "what": "Protolysis in the gas: the OH of H2O takes the place of CH3 on Si, and that leaves with its H.", "about": "One reaction of two uncharged molecules in the gas. The first is a precursor for atomic layer or chemical vapour deposition, a fragment of one or the product of its earlier exchanges, and the other a co-reactant, etchant, by-product or radical that it may meet. Such reactions run where doses overlap, and are only analogues of those on a surface. The reaction was listed by rule, so the same pair may react faster in another way, and its molecules may never have been made. Each is taken as a monomer, though some, such as BH3 and many of Al's, dimerise. Formulas show which atoms are joined, and no multiple bonds.", "method": {"program": "PySCF 2.15.1, in Gaussian basis sets with density fitting. Elements beyond Kr have scalar-relativistic core potentials, and lighter ones no relativity.", "search": "The learned potential OrbMol-v2 searched each molecule's shapes, conformers and spins. It sought the path from random guesses with the bonds half made, and by drawing the free molecules together, and followed each saddle down on both sides. Isomers of one complex are taken to interconvert freely.", "structures": "The lowest few forms of each molecule and the lowest path's saddles were relaxed in ωB97X-D3(BJ), in def2-TZVP with def2-SVP on C and H. So were that path's intermediates, and the reactants' complex and the deepest one where the potential binds them by over 34 kJ/mol, in one whole spin. That functional also gave the harmonic vibrations (by finite differences), the dipoles, the Mayer bond orders and the Hirshfeld charges, whose free atoms are spherical, spin-restricted Hartree–Fock ones.", "energies": "Single points on those structures in def2-TZVPD, with no counterpoise correction. ωB97M-V is the main method, and each molecule has the spin that is lowest in it. Open shells are unrestricted, and so is a singlet saddle, pair's complex or molecule with a partly filled d shell, where ωB97X-D3(BJ) finds that lower. Those states were tested for stability only in that functional, from which the others start. The d⁰ molecules of Cr, Ru and Os were tested too, unless a doubt says otherwise, but are taken as open shells only where all four functionals prefer that by 8 kJ/mol or more, since exact exchange favours it. Other singlet molecules are restricted and untested. r²SCAN has no exact exchange, and usually puts barriers too low. Spin–orbit coupling is left out, but for the levels of free O, OH and halogen atoms, which are from separate first-order PBE0 runs in our DFT code.", "CCSD(T)": "On restricted Hartree–Fock orbitals with a frozen core, in def2-TZVPP, plus MP2's change on going to def2-QZVPP. It isn't extrapolated to a complete basis. Transition metals' outer s and p shells, and the d shells of Ga to Br and In to I, are correlated in these valence bases with no counterpoise correction, which overbinds their saddles and complexes (by up to 26 kJ/mol, or 39%, in a few tests in MP2).", "thermal_terms": "Ideal gases at 1 bar, of rigid rotors with unscaled harmonic vibrations, each in one conformer. The entropy of modes under about 100 cm⁻¹ is damped by Grimme's formula. All the methods share these terms.", "rates": "Transition-state theory from the free reactants over each saddle, with Eckart's tunnelling. That is in series with their meeting, as hard spheres 5 Å across, and with the products' parting, by detailed balance with such a meeting (or for a single product, with its falling apart at kT/h). They're forward rates, in the limit of high pressure, with any complex in a steady state. An error of 10 kJ/mol changes one eightfold at 300 °C. The shared entropies' error can be tenfold too, and isn't in the spread."}, "known_errors": ["Against measurements on small molecules, ωB97M-V missed three of our five marks. Its reaction enthalpies are off by 7 kJ/mol on average (8%) in 27 cases with no transition metal, which passed, and by 20 (24%) in 14 with one, which missed. Its 16 rates of abstraction are off threefold on average, which passed. Its 12 other rates are off twentyfold, and their changes between like cases by 106%, which missed. The worst are its only two of transition metals: Ti(NMe2)4 with NH3 is ten million times too slow, for no known reason, and Fe(CO)4 with H2, which changes spin, 20,000 times too fast. Its 20 activation energies are off by 7 kJ/mol (42%), which missed. In that order CCSD(T), which lacks that Ti case, is off by 6%, 16%, elevenfold, eightfold and 21%. Four more cases have no calculated rate. Nearly all the rates are of silanes and germanes, and none is of Mo, W, Ru, Rh or Ir, nor of an exchange between centres, a silylation, an addition to an oxo or a transfer of O.", "In 47 random cases with a rate, most of them small, a separate search from other random starts gave one over ten times higher in 1 (2%), by 300,000 times, and over ten times lower in 2.", "DFT refines only the potential's lowest saddle for a stage, unless that fails. "], "molecules": {"SiH(CH3)2(OH)": {"spin": "singlet", "reacting_bonds": ["Si–C 1.86 Å, order 1.12"], "charges_e": ["Si +0.41"], "dipole_D": 1.13, "symmetry_number": 1}, "H2O": {"spin": "singlet", "reacting_bonds": ["H–O 0.96 Å, order 1.00"], "dipole_D": 2.05, "symmetry_number": 2}, "SiH(CH3)(OH)2": {"spin": "singlet", "reacting_bonds": ["Si–O 1.65 Å, order 1.19"], "charges_e": ["Si +0.46"], "dipole_D": 0.9, "symmetry_number": 1}, "CH4": {"spin": "singlet", "reacting_bonds": ["H–C 1.10 Å, order 1.00"], "dipole_D": 0.0, "symmetry_number": 12}}, "reaction_enthalpy_at_298_K_kJ_mol": {"ωB97M-V": -113.0, "PW6B95-D3(BJ)": -115.1, "PBE0-D3(BJ)": -106.3, "r²SCAN-D4": -115.7, "CCSD(T)": -113.7, "range": "9.4 kJ/mol, 8% of their mean size", "signs": "agree"}, "of_which_zero_point_kJ_mol": 3.2, "reaction_entropy_at_298_K_J_mol_K": -14.4, "ωB97M-V_reaction_free_energy_at_1_bar_kJ_mol": {"100 °C": -107.6, "200 °C": -106.0, "300 °C": -104.3, "400 °C": -102.6}, "paths": [{"whole_spin": "singlet", "tries": 176, "path": "The lowest found. A lower one may exist.", "stages": [{"saddle_between": "the reactants' complex and the products' complex, by descents on the potential, whose saddle is like this one", "imaginary_mode_cm-1": "1345i", "enthalpy_over_the_free_reactants_at_298_K_kJ_mol": {"ωB97M-V": 161.4, "PW6B95-D3(BJ)": 161.2, "PBE0-D3(BJ)": 153.1, "r²SCAN-D4": 145.1, "CCSD(T)": 171.0, "range": "25.9 kJ/mol, 16% of their mean size", "signs": "agree"}, "of_which_zero_point_kJ_mol": 2.3, "entropy_at_298_K_J_mol_K": -166.7, "parting": ["Si–C 2.18 Å, order 0.66", "H–O 1.22 Å, order 0.44"], "forming": ["Si–O 1.89 Å, order 0.69", "H–C 1.38 Å, order 0.42"], "other_bonds_between_the_two": ["Si–H 1.83 Å, order 0.15"], "charge_on_the_first_reactants_atoms_e": -0.03, "structure_Å": "C 0.00 0.00 0.00; H -0.82 -0.66 -0.34; H 0.61 -0.60 0.69; H -0.45 0.84 0.55; Si 1.77 0.91 -0.88; H 1.95 1.44 0.52; C 3.13 -0.35 -1.10; H 3.92 -0.23 -0.34; H 3.56 -0.25 -2.10; H 2.72 -1.38 -1.03; O 1.90 2.39 -1.66; H 2.19 3.10 -1.07; O 0.81 0.32 -2.40; H 0.19 0.13 -1.36; H 0.52 1.07 -2.93"}]}], "rates": {"°C": [100, 200, 300, 400], "log10_rate_constant_cm3_per_molecule_and_s": {"ωB97M-V": [-37.1, -32.5, -29.4, -27.1], "PW6B95-D3(BJ)": [-37.1, -32.4, -29.3, -27.1], "PBE0-D3(BJ)": [-35.9, -31.5, -28.6, -26.5], "r²SCAN-D4": [-34.8, -30.7, -27.9, -25.9], "CCSD(T)": [-38.4, -33.5, -30.2, -27.9], "range": [3.6, 2.8, 2.3, 2.0]}, "ωB97M-V_log10_chance_per_collision": [-27.9, -23.3, -20.2, -18.0], "ωB97M-V_limited_at_300_°C_by": "a saddle", "ωB97M-V_tunnelling_factor_at_the_highest_saddle": [4.4, 2.3, 1.7, 1.5]}, "run_times": ["search over shapes, conformers and spins, with the learned potential OrbMol-v2, 4 runs (3 to 12 atoms): 9 to 23 s each on 4 vCPUs (AMD EPYC, Intel Xeon).", "ωB97X-D3(BJ) relaxations and vibrations, and single points in four functionals, in PySCF, 4 runs (3 to 12 atoms): 15 to 235 s each on 4 vCPUs (AMD EPYC, Intel Xeon).", "search for a reaction's path, with the learned potential OrbMol-v2, 2 runs (15 atoms): 401 to 431 s each on 16 vCPUs (AMD EPYC).", "ωB97X-D3(BJ) saddle search and vibrations, and single points in four functionals, in PySCF (15 atoms): 361 s on 8 vCPUs (AMD EPYC).", "CCSD(T) in a triple-zeta basis, and MP2 in that and a quadruple-zeta one, in PySCF (15 atoms): 726 s on 16 vCPUs (Intel Xeon).", "CCSD(T) in a triple-zeta basis, and MP2 in that and a quadruple-zeta one, in PySCF, 2 runs (10 to 12 atoms): 295 to 357 s each on 8 vCPUs (AMD EPYC).", "CCSD(T) in a triple-zeta basis, and MP2 in that and a quadruple-zeta one, in PySCF, 2 runs (3 to 5 atoms): 5 to 7 s each on 4 vCPUs (AMD EPYC)."]}